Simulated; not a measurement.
{"formula": "Ba2TiSe2S2", "space_group": "I4/mmm", "property": "orbital make-up of the electronic states", "method": {"name": "r²SCAN+rVV10, with Löwdin's projections of the states", "program": "our DFT code", "known_error": "In our tests on 61 crystals, our DFT code and VASP agreed within 0.05 eV on a centre and 1 point on a share nine times in ten, but another choice of orbitals often changes a share by 10 to 60% of itself, and typically moves a centre by 0.1 eV, or by 0.3 for an early metal's d and 0.7 for a metal's p."}, "notes": ["Our DFT code projects the states on free atoms' orbitals, made orthogonal by Löwdin's method, and our own script averages over energy, so counts and shares are approximate.", "A shell's centre is the mean energy of the middle 80% of its filled states, over all its element's atoms, and its marks are the means around their 10% and 90% points. Its count includes its share of the bonds, so a formally empty shell has one too.", "Energies are from the valence-band top, and states are counted down to −17 eV. A shell may have gaps between its marks, so its centre is a mean and needn't be a level. Weight in a distant band can pull a mark far out, and the centre too.", "The shares of the highest filled and the lowest empty state are means over any states that are degenerate with them. Those within 0.3 eV can differ, since a flatter band nearby can outweigh that state.", "The rest of the states lies in shells that aren't named, such as most elements' outer s, or in no orbital, as between the atoms. Most metals' empty p shells aren't projected on, so their neighbours' counts and shares take in part of that weight.", "The empty d shell of Ba is projected on for the shares, and not for the counts.", "The d shell of Ba is wide enough to take in part of the neighbours' states, so its weight in the filled states can be too high.", "These states are calculated without spin–orbit coupling, which would split Ba 5p and Se 4p."], "caution": "The crystal's structure or ground state is in some doubt; see the notes after the results.", "values": {"filled_shells": {"Ba 5p": {"electrons_per_atom": 6.0, "centre_eV": -12.24, "lower_mark_eV": -13.0, "upper_mark_eV": -11.3}, "Ti 3d": {"electrons_per_atom": 2.7, "centre_eV": null, "lower_mark_eV": null, "upper_mark_eV": -1.4}, "Se 4p": {"electrons_per_atom": 5.2, "centre_eV": -1.45, "lower_mark_eV": -3.0, "upper_mark_eV": -0.4}, "S 3p": {"electrons_per_atom": 4.9, "centre_eV": -2.75, "lower_mark_eV": -4.5, "upper_mark_eV": -0.6}}, "shares_within_0.3_eV_of_the_valence_band_top_percent": {"Se 4p": 57, "S 3p": 34, "Ba 5d": 5, "Ti 3d": 2, "the rest": 2}, "shares_within_0.3_eV_of_the_conduction_band_bottom_percent": {"Ti 3d": 82, "S 3p": 10, "Ba 5d": 3, "the rest": 3}, "shares_of_the_highest_filled_state_percent": {"Se 4p": 67, "S 3p": 27, "Ba 5d": 3, "the rest": 3}, "shares_of_the_lowest_empty_state_percent": {"Ti 3d": 93, "Ba 5d": 3, "the rest": 4}}, "structure": {"cell": {"a": 4.782, "c": 16.252}, "sites": [["Ba", "4e", 0, 0, 0.3616], ["Ti", "2a", 0, 0, 0], ["Se", "4e", 0, 0, 0.1615], ["S", "4c", 0, 0.5, 0]], "relaxed_in": "r²SCAN+rVV10", "starting_structure": "a guess, made by putting other elements into another crystal's structure, and relaxing or resizing it with learned potentials"}, "ground_state": {"method": "r²SCAN+rVV10", "program": "our DFT code", "energy_above_hull_meV_per_atom": 0, "magnetic_order": "none"}, "notes_on_the_results": {"notes": ["Part of Ti 3d lies far down, among the s bands, which pull its lower mark down to −7.5 eV, and can pull its centre too, which comes out at −2.97 eV, so neither is given as a value.", "The highest energy at which Ba 5p holds most of the states is −11.61 eV, with no empty range between that and the next filled states.", "The remaining notes are on the crystal's structure and ground state.", "In r²SCAN+rVV10, a gap as narrow as this crystal's is often half the real one, or less."]}, "run_times": {"this_property": ["Our DFT code, r²SCAN+rVV10 single point with density of states, 2 runs (7 atoms, 8×8×8 k-mesh, 12×12×12 k-mesh for the density of states): 18 to 21 s each on 16 vCPUs (AMD EPYC).", "Of these, the runs added for the analysis of the shells (methods run: r²SCAN+rVV10) used 5.6 vCPU-minutes.", "Of these, the runs added for the analysis of the band edges (methods run: r²SCAN+rVV10) used 4.8 vCPU-minutes.", "A calculation may also rest on runs that weren't added for it."]}}